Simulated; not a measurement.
{"property": "local vibrational modes of a defect", "host": "α-quartz SiO₂", "formula": "SiO2", "defect": "F on a site of O paired with Hf on a site of Si", "symbol": "F_O–Hf_Si", "charge": "+1", "space_group_of_the_host": "P3_221", "series": ["Local modes of F on a site of O paired with another defect, in α-quartz SiO₂", "Local modes of F_O–Hf_Si in α-quartz SiO₂, by charge", "Local modes of F_O–Hf_Si(+1) across hosts"], "method": "Every value is calculated by DFT, and not measured, in the plane-wave PAW program VASP 6.6.1, and is in the meta-GGA r²SCAN unless it's under another method's name. The cell has 72 sites, on the lattice of r²SCAN in our DFT code, with one mean-value k-point, a cutoff of 500 eV and the PAW files F_GW_new, Hf_sv_GW, O_GW_new and Si. Its charge has a uniform background, and its forces no correction for that. Each run began with a rough one in PBEsol, from neutral atoms, whose mismatch in charge can set off a BRMIX warning there. The form and spin that it starts from were the lowest at this charge in HSE06, in a search of many sites, shapes and spins in our DFT code, on an earlier build, in which this charge is stable for some Fermi levels. That leaves out states whose carrier spreads into the host's bands. Such a search misses a lower form in about 4% of cases. r²SCAN relaxed that start, and moved the light atom (F#1) by ±0.02 Å along three axes. The other force constants began as the perfect supercell's in r²SCAN, with guessed springs for new bonds. Those that a local mode needs were then calculated, by further moves along it, until at least 95% of it lay along calculated moves. That analysis is by our own code. To compare methods, the screened hybrid HSE06 and the GGAs PBEsol and RPBE were each set to relax the defect in that cell, and to move it there along the highest of those modes, up to three (only the highest of a degenerate set), allowing for a small change in their shape. All keep that one lattice. Each method's own would change its values. There is no dispersion term, spin–orbit coupling, temperature or zero-point expansion of the lattice.", "lab_check": "For modes of heavier atoms, r²SCAN passed a check against 45 measured lines in semiconductors, with none in an oxide. It found no mode for one. Its harmonic values of the rest were 2.0% off on average and 9% at worst, and its changes between defects in one host were 8% off, with the right sign in 269 of the 270 that were over 3%. HSE06 was about 2% off, and PBEsol and RPBE 3 to 4% too low. Over both H and heavier atoms, 45 isotope shifts were 4.6% off. Most of the measured lines were read in abstracts, reviews and tables, and no mode in a gap of the host's bands was among them.", "known_error": "In 95 defects in oxides, nitrides and other crystals with wide gaps, a cell of about twice this size changed local modes by 0.5% on average and 2.6% at most, but for one that relaxed otherwise. A 2×2×2 k-mesh changed those of about 120 defects by 0.2% on average and 3% at most. Harder PAW files at 950 eV changed 115 defects' modes by 0.5% on average and 7% at most. Moving every atom changed three defects' by at most 0.2%. A mode near a band's edge can count as local in one cell and not in another, and one can be missed if it's weakly localised, above all in a gap, or if it lies mostly on a displaced neighbour. Under 1,000 cm⁻¹ HSE06's values, which come from its forces, are now and then rough. ", "definitions": "A local mode here lies outside the perfect crystal's phonon bands (over 1% above their top, or in a gap and 2.5% clear of them), and has at least 30% of its kinetic energy on the light atoms and their neighbours. The defect's other atoms may have modes of their own, which are given apart, and only where they were calculated and lie over 2% above the bands. The point group is that of the atoms within about 3 Å of the defect, to 0.05 Å. Modes that it makes degenerate are given as one, at their mean, since the cell's shape and its k-points can split them, and can lower the point group too. Wavenumbers are harmonic unless they're called anharmonic, and are for each element's commonest isotope. Whether a mode shows in infrared absorption or Raman scattering isn't calculated. A light atom's force constants and own wavenumbers are with every other atom held, along its three principal axes, and aren't lines of a spectrum. Its quartiles are those of the wavenumbers among which its kinetic energy along that axis is shared once all atoms move. Inside the host's bands these are rough, since they rest mostly on the perfect crystal's force constants, and are no sharp lines. A small v is a vacancy.", "notes": ["The partly guessed force constants suggest a further mode above the host's bands, on the defect's other atoms, and higher than the local modes. It wasn't calculated, and may be false."], "structure_in_r²SCAN": {"shape": "One F lies on a 2-fold site of O, with 1 Si at 1.58 Å. One Hf lies between the sites, with 5 O at 1.89 to 2.39 Å. A 4-fold site of Si is empty, 1.78 Å from the F and 1.51 Å from the Hf. Those two atoms are 3.25 Å apart.", "point_group": "C1", "atoms_Å": {"F#1": "0.000 0.000 0.000", "Si#2": "-1.448 -0.348 -0.525", "Hf#3": "1.870 -1.575 2.143"}, "largest_force_left_eV/Å": 0.005}, "electrons_in_r²SCAN": {"net_spin_μB": 0, "least_gap_within_one_spin_at_the_k_point_eV": 6.53, "energies_of_other_net_spins_above_it_unrelaxed_eV": {"2 μB": 6.61}}, "top_of_the_host's_phonon_bands_in_r²SCAN": "1226 cm⁻¹, from the force constants of a perfect cell of 144 sites. Those lack the long-range field of the longest longitudinal optical waves, which may lie higher, or in a gap. Without that field a gap among the optical bands can also close, and a mode in it then isn't listed.", "local_modes": [{"r²SCAN_wavenumber_cm⁻¹": 933, "degeneracy": 1, "lies": "in the gap between the host's phonon bands, from 861 to 1062 cm⁻¹", "motion": "It mainly stretches Si#2–F#1.", "shares_of_its_kinetic_energy": {"F#1": 0.46, "Si#2": 0.44}, "moves_for_a_longest_of_1": {"F#1": "0.92 0.22 0.33", "Si#2": "-0.74 -0.18 -0.26"}, "changes_of_bonds_with_those_moves": {"F#1–Si#2": 1.81}, "direction_of_F#1's_move": "71° from the c axis", "isotopes_in_r²SCAN": [{"change": "³⁰Si in place of ²⁸Si at Si#2", "wavenumber_cm⁻¹": 919, "shift_cm⁻¹": -13.9}], "by_method_cm⁻¹": {"r²SCAN": 933, "HSE06": 946, "PBEsol": 917, "RPBE": 902}, "methods'_range_as_%_of_their_mean": 4.8}], "light_atoms_in_r²SCAN": [{"atom": "F#1", "neighbours_Å": {"Si#2": 1.579}, "principal_axes": [{"axis": "-0.92 -0.22 -0.34", "force_constant_eV/Å²": 35.6, "own_wavenumber_cm⁻¹": 714, "quartiles_cm⁻¹": [320, 710, 930]}, {"axis": "-0.09 -0.71 0.70", "force_constant_eV/Å²": 3.6, "own_wavenumber_cm⁻¹": 227, "quartiles_cm⁻¹": [150, 190, 250]}, {"axis": "-0.39 0.67 0.63", "force_constant_eV/Å²": 3.31, "own_wavenumber_cm⁻¹": 218, "quartiles_cm⁻¹": [110, 150, 250]}]}], "bonds_by_method_Å": {"F#1–Si#2": {"r²SCAN": 1.579, "HSE06": 1.575, "PBEsol": 1.587, "RPBE": 1.596}}, "host_crystal": {"primitive_cell_Å": ["4.9192 0.0000 0.0000", "-2.4596 4.2602 0.0000", "0.0000 0.0000 5.4160"], "supercell_matrices": {"72 sites": [[-1, -2, -1], [1, 2, -1], [2, 0, -1]]}}, "run_times": ["r²SCAN relaxation, force constants and local modes, in VASP, in the small cell (72 atoms): 2,059 s on 16 vCPUs (AMD EPYC).", "HSE06 relaxation and displacements, in VASP, in the small cell (72 atoms): 2,026 s on 16 vCPUs (Intel Xeon).", "PBEsol relaxation and displacements, in VASP, in the small cell (72 atoms): 515 s on 16 vCPUs (Intel Xeon).", "RPBE relaxation and displacements, in VASP, in the small cell (72 atoms): 330 s on 16 vCPUs (AMD EPYC).", "r²SCAN single point at another spin, in VASP, in the small cell (72 atoms): 179 s on 16 vCPUs (AMD EPYC)."]}